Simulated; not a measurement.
{"property": "segregation of a dopant, solute or vacancy to a planar fault", "host": "InSb", "host_structure": "zinc-blende", "fault": "intrinsic stacking fault on (1 1 1)", "guest": "B on a site of In, neutral", "series": ["Guests on sites of In at the intrinsic stacking fault on (1 1 1) in zinc-blende InSb"], "definition": "A segregation energy is that of the cell with the guest at a site, less that with it at the reference, 8.1 Å from the fault's middle. A negative one means that the fault binds the guest. The record is for this charge alone, which needn't be the stable one.", "method": "r²SCAN in VASP 6.6.1, with plane waves and PAW, in a fixed periodic cell of 120 sites, in which the faults lie 19 Å apart and the guest 16.1 Å from its images. The learned potential PET-MAD, which knows no charge, relaxed 20 starts, with the guest or its neighbours pushed off each site. r²SCAN relaxed every atom, from each ideal site, shaken and without symmetry. It took the PAW files Sb_GW, In and B, and our own optimiser moved the atoms. Any Bader charges are critic2's, on VASP's grid, and any moments are within the PAW spheres. The plane waves had a cutoff of 400 eV, with Gaussian smearing of 0.01 eV, and energies are taken to zero width. The k-mesh was 2×2×1, shifted off Γ. Each final structure was run with and without spin, unless it had closed shells and a gap of over 0.4 eV, and the lower state kept. HSE06 and PBEsol repeated the main sites as single points on r²SCAN's structures, at 400 and 400 eV. The structures were scaled by 0.996 for PBEsol, which brings the pure host to that functional's own volume. HSE06 began from r²SCAN's spin, at the one k-point (¼, ¼, ¼) and with a coarser grid for the orbitals, and its energies add r²SCAN's change from those to its own mesh and grid. There is no spin–orbit coupling, and no vibration or temperature. Neighbours are listed out to 3.47 Å, or to 1.22 times the nearest one's distance if that is more. The clean fault's and the perfect crystal's values are from smaller cells, with their own meshes and cutoffs.", "known_errors": "No segregation energy has been checked against a measurement. Wider or longer cells moved ten guests' energies by 0.003 eV (3%) on average, and at most by 0.019. A search with about three times the starts, and harder shakes, changed one of 32 cases drawn at random by over 0.01 eV: an interstitial H, by 0.08. None of those guests had a lone pair. Any checks and tests that are quoted were made in another program, our DFT code, on like cells. On 33 cases in semiconductors, the two programs' segregation energies differed on average by 0.005 eV (2%) in r²SCAN and 0.004 (2%) in HSE06, and at most by 0.04 of 1.5 eV.", "doubts": ["Some of these results are doubtful; see the notes after them."], "segregation_energy_on_the_site_nearest_the_fault's_middle_eV": {"r2SCAN": 0.041, "HSE06": 0.035, "PBEsol": 0.031}, "agreement": "The methods agree on the sign. They span 0.01, or 28% of their mean size.", "lowest_site_near_the_fault": {"height_ang": 4.28, "segregation_energy_eV": {"r2SCAN": 0.002, "HSE06": 0.001, "PBEsol": 0.001}}, "sites": [{"height_ang": 0.48, "segregation_energy_eV": {"r2SCAN": 0.041, "HSE06": 0.035, "PBEsol": 0.031}, "r2SCAN": {"without_the_guest": {"stacking": "hexagonal", "neighbours_ang": "3 Sb at 2.844, 1 Sb at 2.854"}, "neighbours_ang": "3 Sb at 2.382, 1 Sb at 2.417", "move_off_the_site_ang": 0.03, "bader_charge_e": -0.3, "gap_on_a_mesh_that_misses_the_band_edges_eV": 1.1}}, {"height_ang": -3.33, "segregation_energy_eV": {"r2SCAN": 0.064, "HSE06": 0.057, "PBEsol": 0.059}, "r2SCAN": {"without_the_guest": {"stacking": "hexagonal", "neighbours_ang": "3 Sb at 2.843, 1 Sb at 2.855"}, "neighbours_ang": "3 Sb at 2.385, 1 Sb at 2.422", "move_off_the_site_ang": 0.02, "bader_charge_e": -0.3, "gap_on_a_mesh_that_misses_the_band_edges_eV": 1.09}}, {"height_ang": 4.28, "segregation_energy_eV": {"r2SCAN": 0.002, "HSE06": 0.001, "PBEsol": 0.001}, "r2SCAN": {"without_the_guest": {"stacking": "cubic", "neighbours_ang": "4 Sb at 2.843"}, "neighbours_ang": "4 Sb at 2.389", "move_off_the_site_ang": 0.01, "bader_charge_e": -0.3, "gap_on_a_mesh_that_misses_the_band_edges_eV": 1.12}}, {"height_ang": -7.12, "segregation_energy_eV": {"r2SCAN": 0.024}, "r2SCAN": {"without_the_guest": {"stacking": "cubic", "neighbours_ang": "4 Sb at 2.842"}, "neighbours_ang": "4 Sb at 2.391", "move_off_the_site_ang": 0.0, "bader_charge_e": -0.3, "gap_on_a_mesh_that_misses_the_band_edges_eV": 1.12}}, {"height_ang": 8.07, "role": "the reference", "stands_at_eV": 0.0, "r2SCAN": {"without_the_guest": {"stacking": "cubic", "neighbours_ang": "4 Sb at 2.842"}, "neighbours_ang": "4 Sb at 2.390", "move_off_the_site_ang": 0.0, "bader_charge_e": -0.3, "gap_on_a_mesh_that_misses_the_band_edges_eV": 1.13}}], "change_in_the_fault's_energy_for_each_percent_of_those_sites_mJ_per_m2": {"about": "It's an estimate for dilute guests spread at random, with no segregation. One part sums the energies on the 3 atomic planes of In nearest the fault, and is uncertain by about 0.6, from the reference alone. The other is from the clean fault's energies in our DFT code under biaxial strains of ±2%, as each per cent changes the lattice by −0.21%, taken as alike along all axes.", "r2SCAN": 0.2, "its_parts": {"from_the_sites": 0.9, "from_the_lattice": -0.7}}, "relaxation_volume_at_the_reference_from_the_cell's_pressure_r2SCAN_ang3": -44.6, "clean_fault_r2SCAN": {"energy_mJ_per_m2": 34.8, "expansion_along_the_normal_ang": 0.02, "volume_for_each_site_ang3": 35.42}, "perfect_crystal_r2SCAN": {"space_group": "F-43m (216)", "unstrained_cell_to_which_the_indices_refer": {"a_ang": 6.566, "b_ang": 6.566, "c_ang": 6.566, "alpha": 90.0, "beta": 90.0, "gamma": 90.0}, "bulk_modulus_at_fixed_shape_and_sites_GPa": 43, "unstrained_gap_on_its_own_denser_mesh_eV": 0.0}, "structures_r2SCAN": {"about": "The atoms are those nearest the guest, in Å from it, with z along the fault's normal.", "cell_ang": [[13.928, -8.041, 0.0], [0.0, 16.083, 0.0], [0.0, 0.0, 18.974]], "at_a_height_of_0.48_ang": ["B 0.000 0.000 0.000", "Sb -1.947 -1.125 -0.782", "Sb 0.003 2.252 -0.781", "Sb 1.951 -1.124 -0.780", "Sb 0.000 0.000 2.417", "In -2.235 -1.290 -3.673", "In 0.002 2.589 -3.671", "In 2.242 -1.293 -3.671", "In -4.501 0.030 0.029", "In -2.224 -3.914 0.029", "In -2.276 3.884 0.030", "In 2.226 -3.914 0.030", "In 4.504 0.032 0.029", "In 2.280 3.885 0.029", "In -2.255 -1.301 3.695", "In 2.256 -1.301 3.694", "In 0.001 2.604 3.695", "Sb 0.004 0.003 -4.811"], "at_the_reference": ["B 0.000 0.000 0.000", "Sb -0.001 0.003 2.387", "Sb 1.951 1.129 -0.793", "Sb -0.002 -2.255 -0.793", "Sb -1.953 1.127 -0.794", "In 2.254 -1.300 3.659", "In -2.256 -1.300 3.658", "In 0.001 -2.583 -3.675", "In -0.001 2.606 3.659", "In 2.239 1.293 -3.675", "In -2.238 1.293 -3.676", "In 4.504 -0.015 0.005", "In 2.265 -3.893 0.006", "In -2.267 -3.893 0.007", "In -4.505 -0.015 0.004", "In 2.238 3.911 0.005", "In -2.240 3.910 0.004"]}, "notes_on_the_results": {"doubts": ["The two farthest sites differ by 0.024 eV, or 38% of the largest energy near the fault, so the reference is that uncertain."]}, "run_times": ["r²SCAN relaxation of the perfect crystal, in VASP (2 atoms): 174 s on 16 vCPUs (AMD EPYC).", "r²SCAN relaxation of a fault, with single points of it and of the perfect crystal, in VASP (10 atoms): 151 s on 32 vCPUs (Intel Xeon).", "a search of a guest's sites and forms on the learned potential PET-MAD (120 atoms): 69 s on 16 vCPUs (AMD EPYC).", "r²SCAN runs of the wide cell without a guest, in VASP, 2 runs (120 atoms): 514 to 1,441 s each on 32 vCPUs (AMD EPYC).", "r²SCAN relaxation and single point of a guest at one site, in VASP, 5 runs (120 atoms): 1,686 to 1,979 s each on 32 vCPUs (AMD EPYC).", "HSE06 single points on r²SCAN's structures, in VASP, 4 runs (120 atoms): 1,293 to 1,851 s each on 32 vCPUs (AMD EPYC, Intel Xeon).", "PBEsol search for the perfect crystal's volume, in VASP (2 atoms): 21 s on 16 vCPUs (Intel Xeon).", "PBEsol single points on r²SCAN's structures, in VASP, 4 runs (120 atoms): 172 to 281 s each on 32 vCPUs (AMD EPYC, Intel Xeon)."]}